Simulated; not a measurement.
{"material": "P6₃/mmc Ti₃Al(10-10) on P2₁2₁2₁ BaGeO₃(001)", "family": "metals on semiconductors and insulators", "design": {"substrate": "BaGeO3", "film": "Ti3Al", "fit": 1}, "method": "One abrupt interface between two stoichiometric slabs in vacuum, at 0 K, with the film strained to the substrate. Indices are on the axes of each space group's standard setting. Each crystal was relaxed beforehand in r²SCAN+rVV10 in VASP. The learned potential PET-MAD ranked its faces and endings, and with D3 chose the arrangement, and but for magnetic metals and some other magnets set the film's thinning and inner displacements and each slab's far face, which DFT holds as they are. r²SCAN+rVV10 in our DFT code (PAW, 480 eV, dipole correction) relaxed up to 6 Å on each side of the interface, and the same atoms of each slab alone, for up to three pairs of endings. The values are those of the pair with the highest work of separation less the cost of its two cuts, which is the potential's less what the bare slabs gain in DFT. Band edges are those of the unstrained bulk crystals in HSE06, plus any spin–orbit shift from r²SCAN in VASP, lined up by the atoms' potentials in each slab's middle, and followed to the interface along any field there.", "check_against_measurements": {"summary": "The barriers were compared with published measurements on 249 pairs, whatever face was measured and with a pair's two barriers related by its measured gap, and were 0.45 eV off for electrons and 0.53 for holes (root mean square), with the largest misses on wide gaps. Their differences between two substrates under one metal beat predicting none, though for electrons only narrowly without the gaps of over 5 eV, but those between two metals on one substrate didn't: they were 0.44 eV off against 0.38, though 70% of those measured at 0.2 eV or more had the right sign. The works were compared with those of 62 pairs, mostly from liquid drops on ceramics or glass and then raised by 28% (the median by which the solid metals' calculated surface energies exceed their liquids' measured surface tensions), and were 0.76 J/m² too high on average, most of all on nitrides, SiC and diamond, and their differences were worse than predicting none (1.04 against 0.54 J/m²). The dipole is unchecked. Where two metals' barriers were calculated to differ by 0.65 eV or more, the measured difference was typically a third of that, so a ranking of metals is the calculation's, and may not hold in real contacts. The 25 electron barriers that were calculated at 0.6 eV or less, with 1.5 eV or more for holes, were 0.5 eV too low on average. About a fifth of the library was added after this comparison: most of its magnets, ordered alloys and semimetals, every crystal of over 24 atoms, and those with Pr, Nd or a noble gas. Eleven electron barriers with those metals, seven of them Cr's, were then 0.77 eV off, or 0.43 without Cr on BN, which was 2.2 eV too low. Three more were stopped unfinished.", "properties": {"electron barrier": {"bar": "missed, with an error in a change of substrate of 0.63 eV, against a bar of 0.40 and 1.31 for predicting no change", "least_change_taken_as_resolved": "0.65 eV"}, "hole barrier": {"bar": "missed, with an error in a change of substrate of 0.80 eV, against a bar of 0.40 and 1.71 for predicting no change", "least_change_taken_as_resolved": "0.8 eV"}}, "failed": {"a barrier's change between two metals on one substrate": "an error of 0.44 eV, against a bar of 0.40 and 0.38 for predicting no change", "work of separation": "an error in a change of 1.04 J/m², against a bar of 0.45 and 0.54 for predicting no change"}}, "known_limit": "Against measurements of liquid metals on crystals with a gap, this method's works of separation did worse than predicting no change. They are those of ideal, clean faces, and can be many times the measured ones, above all on diamond, SiC and nitrides.", "warnings": ["Nothing tests how far the two crystals would react in time, or whether this interface could be grown. Other faces, endings or oxygen contents can give very different values."], "caution": "Some of these results are doubtful; see the notes after them.", "substrate": {"formula": "BaGeO3", "space_group": "P2_12_12_1", "lattice_lengths_A": [4.594, 5.7, 12.793], "face": "(001)", "cells_in_the_ending": 1, "outer_planes_before_relaxing": "O, Ba at 0.5 Å, GeO at 1.2 Å, O at 1.6 Å", "on_the_relaxed_bare_face": "each element's outermost atom lies at a depth of 0.0 Å for O, 0.4 Å for Ba and 1.1 Å for Ge", "hse06_gap_eV": 5.51, "r2scan_rvv10_gap_without_spin_orbit_coupling_eV": 4.32, "spin_orbit_coupling_included": true, "bare_ionisation_energy_eV": 6.62, "bare_electron_affinity_eV": 1.11}, "film": {"formula": "Ti3Al", "space_group": "P6_3/mmc", "lattice_lengths_A": [5.74, 5.74, 4.624], "face": "(10-10)", "cells_in_the_ending": 1, "outer_planes_before_relaxing": "Ti₂, TiAl at 0.8 Å, TiAl at 2.5 Å", "on_the_relaxed_bare_face": "each element's outermost atom lies at a depth of 0.0 Å for Ti and 0.7 Å for Al", "note": "The lattice lengths are the unstrained crystal's, and the bare levels the strained film's.", "bare_work_function_eV": 3.52}, "fit": "1 cell of Ti₃Al(10-10) on 1 of BaGeO₃(001), with [0001] along [100], in 26.2 Å² and 54 atoms; the film is strained by −0.7% and −0.7% in the plane and +0.8% along its normal", "values": {"electron_barrier_eV": -0.12, "hole_barrier_eV": 5.63, "work_of_separation_J_per_m2": 1.9, "shortest_distance_across_A": 2.03, "interface_dipole_eV": 2.52}, "standard_errors": {"electron_barrier_eV": 0.2, "hole_barrier_eV": 0.2, "interface_dipole_eV": 0.2}, "definitions": {"electron_barrier_eV": "The substrate's conduction edge less the Fermi level.", "hole_barrier_eV": "The Fermi level less the substrate's valence edge.", "work_of_separation_J_per_m2": "The energy to part the interface into two relaxed slabs, with the film still strained.", "shortest_distance_across_A": "The shortest distance between an atom of the substrate and one of the film.", "interface_dipole_eV": "How far joining raises the film's levels against the substrate's, from where a common vacuum level puts them.", "standard_errors": "Rough allowances for tied endings, a field in a slab, charge in r²SCAN's bands or a semimetal's gap on the k-mesh. They aren't statistical, and leave out the method's own error."}, "search": ["the learned potential PET-MAD, with D3's dispersion, relaxed 32 placings of 2 pairs of endings, and has a work of separation of 2.14 J/m² for this one", "BaGeO₃ ends, before relaxing and in one cell of its face, in O, Ba at 0.5 Å, GeO at 1.2 Å, O at 1.6 Å", "Ti₃Al ends, before relaxing and in one cell of its face, in Ti₂, TiAl at 0.8 Å, TiAl at 2.5 Å"], "other_endings": ["in the same DFT with Ti₃Al ending in TiAl, Ti₂ at 0.8 Å, Ti₂ at 2.5 Å, which ranks 0.12 J/m² behind: electron barrier 0.88 eV, hole barrier 4.62 eV, dipole +2.17 eV and work of separation 1.68 J/m², with a bare work function of 4.17 eV for Ti₃Al and Ti–O nearest across (its joined cell's furthest atom, of Ti, moved 0.21 Å)"], "bonding": "shortest distance across 2.03 Å (Ti–O, the film's atom first); contacts within 1.17 times their covalent radii and 0.7 Å of both atoms' shortest: Ti–O 7.6 per nm² at 2.03 Å, Ti–Ba 3.8 per nm² at 3.43 Å", "structure": {"cell_A": [[4.594, 0.0, 0.0], [0.0, 5.7, 0.0], [0.0, 0.0, 46.08]], "symbols": "O Ba O Ge O O Ge O Ba O O Ba O Ge O O Ge O Ba O O Ba O Ge O O Ge O Ba O Ti Ti Al Ti Ti Al Ti Ti Ti Ti Al Ti Ti Al Ti Ti Ti Ti Al Ti Ti Al Ti Ti", "substrate_atoms": 30, "positions_from_the_learned_potential_A": [[1.08, 5.24, 6.83], [3.3, 1.01, 7.23], [1.07, 2.3, 7.76], [0.78, 3.98, 7.95], [3.58, 4.01, 8.28], [1.28, 4.43, 9.65], [3.06, 4.56, 9.91], [3.35, 0.57, 10.0], [1.0, 1.8, 10.72], [3.4, 3.5, 11.22], [1.17, 0.64, 13.09], [3.55, 4.67, 13.57], [1.2, 3.45, 14.22], [1.49, 1.75, 14.37], [3.27, 1.65, 14.69], [0.98, 1.2, 16.01], [3.78, 1.1, 16.33], [3.49, 5.1, 16.48], [1.26, 3.88, 17.13], [3.47, 2.21, 17.61], [1.14, 5.01, 19.64], [3.32, 0.96, 19.81], [1.07, 2.22, 20.73], [0.83, 3.92, 20.94], [3.68, 4.23, 21.35], [1.38, 4.39, 22.6], [3.12, 4.27, 23.06], [3.42, 0.02, 23.96], [1.07, 1.41, 23.5], [3.4, 2.81, 23.95], [1.1, 2.91, 39.25], [1.1, 5.61, 39.25], [3.4, 1.41, 38.56], [3.4, 4.26, 38.42], [1.11, 1.41, 36.94], [1.1, 4.26, 36.83], [3.4, 2.85, 36.04], [3.4, 5.67, 36.04], [1.11, 5.67, 34.36], [1.11, 2.85, 34.36], [3.4, 4.26, 33.53], [3.4, 1.41, 33.47], [1.11, 4.26, 31.92], [1.11, 1.41, 31.86], [3.4, 0.0, 31.03], [3.4, 2.82, 31.03], [1.11, 2.82, 29.37], [1.1, 5.7, 29.37], [3.4, 1.41, 28.53], [3.4, 4.26, 28.41], [1.1, 1.41, 27.03], [1.1, 4.26, 26.82], [3.4, 2.79, 25.98], [3.4, 0.04, 25.99]], "relaxed_positions_A": [[1.08, 5.24, 6.83], [3.3, 1.01, 7.23], [1.07, 2.3, 7.76], [0.78, 3.98, 7.95], [3.58, 4.01, 8.28], [1.28, 4.43, 9.65], [3.06, 4.56, 9.91], [3.35, 0.57, 10.0], [1.0, 1.8, 10.72], [3.4, 3.5, 11.22], [1.17, 0.64, 13.09], [3.55, 4.67, 13.57], [1.2, 3.45, 14.22], [1.49, 1.75, 14.37], [3.27, 1.65, 14.69], [0.98, 1.2, 16.01], [3.78, 1.1, 16.33], [3.49, 5.1, 16.48], [1.26, 3.88, 17.13], [3.47, 2.21, 17.61], [1.14, 5.01, 19.59], [3.32, 0.97, 19.88], [1.06, 2.21, 20.7], [0.84, 3.92, 20.9], [3.68, 4.22, 21.31], [1.38, 4.38, 22.57], [3.12, 4.27, 23.02], [3.42, 0.01, 23.93], [1.08, 1.41, 23.53], [3.4, 2.82, 23.92], [1.11, 2.91, 39.21], [1.11, 5.62, 39.21], [3.4, 1.41, 38.52], [3.41, 4.26, 38.38], [1.11, 1.41, 36.9], [1.11, 4.26, 36.79], [3.41, 2.85, 36.0], [3.41, 5.67, 36.0], [1.11, 5.67, 34.32], [1.11, 2.86, 34.32], [3.41, 4.26, 33.49], [3.41, 1.41, 33.43], [1.11, 4.26, 31.88], [1.11, 1.41, 31.82], [3.41, 0.01, 30.99], [3.41, 2.82, 30.99], [1.11, 2.81, 29.31], [1.11, 5.72, 29.31], [3.41, 1.41, 28.48], [3.41, 4.26, 28.36], [1.11, 1.41, 26.96], [1.11, 4.27, 26.76], [3.4, 2.79, 25.95], [3.41, 0.04, 25.96]], "largest_force_eV_per_A": 0.027}, "notes_on_the_results": {"warnings": ["The Fermi level has reached r²SCAN's own conduction band, whose carriers hold it back, so the barriers are less sure. The edges are read just behind the relaxed atoms.", "A negative barrier's size isn't reliable, since the edges were corrected after the charge had settled, and the k-mesh misses the band's extremum. It means that there is little or no barrier, and that the other is about the gap."]}, "run_times": ["structure search with the learned potential PET-MAD and D3 (54 atoms): 168 s on 16 vCPUs (AMD EPYC).", "r²SCAN+rVV10 potentials and edges of a bulk crystal in our DFT code (20 atoms): 19 s on 16 vCPUs (AMD EPYC).", "HSE06 band edges of a bulk crystal in our DFT code (20 atoms): 12 s on 60 vCPUs (AMD EPYC).", "r²SCAN+rVV10 relaxation of a slab in our DFT code, 5 runs (24 to 54 atoms): 23 to 196 s each on 16 vCPUs (AMD EPYC).", "r²SCAN+rVV10 single point of a slab in our DFT code, 5 runs (24 to 54 atoms): 29 to 130 s each on 16 vCPUs (AMD EPYC, Intel Xeon)."]}